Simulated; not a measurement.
{"subject": "a clean grain boundary", "material": "C (diamond)", "boundary": "Σ11 (113)[1-10] symmetric tilt boundary", "method": "Plane-wave PAW DFT in our DFT code, at 0 K, without vibrations or spin–orbit coupling. The cell is a periodic bicrystal of 80 atoms, with two equivalent boundaries about 11 Å apart. r²SCAN relaxed its atoms (to 0.01 eV/Å, from a shaken start in place of the program's test for saddles) and its third vector, with the other two held at r²SCAN's bulk lattice. The boundary's energy is the bicrystal's excess over the perfect crystal, on the same k-points in the plane. The work of separation is the energy to part one boundary into two faces in the same repeat, so it has no plastic work and no larger reconstruction. The faces are as the cut leaves them, and may keep part of the boundary. r²SCAN relaxed the faces on a coarser mesh, and their energy is on the bicrystal's. The values in HSE06 and PBEsol are single points on r²SCAN's structures, scaled evenly to each method's own bulk volume. The bicrystal's mesh has 20 k-points (12 in HSE06), a Gaussian smearing of 0.01 eV is extrapolated to none, and the smooth cutoff's middle is 450 eV in r²SCAN, 390 eV in HSE06 and 450 eV in PBEsol. The search for lower electronic states was on for these energies.", "search": "Potentials only proposed the structures. 5,048 trials, many with annealing, varied the grains' slide and the boundary's number of atoms, in repeats of up to 3 coincidence cells. Most ran on Tersoff's and Kumagai's potentials for silicon, scaled to this lattice, and the learned potential PET-MAD ranked the best. The first two searches, which were independent, ended on the same energy. r²SCAN relaxed 2 candidates, and this is the lowest that ended soundly, or the simplest within 0.003 J/m² plus 0.7% of it. The cut is the weakest that the potential found among 78 flat and wavy ones, with the two weakest compared in r²SCAN.", "lab_check": "Our energies of semiconductors' boundaries have no lab check, as we found no usable measurement in Si or Ge.", "our_tests": "These are of samples from all our crystals. Of 62 boundaries searched again, about three times as long and from other seeds, 4 fell by 3 to 5% in energy and no other by over 1%. In 30, grains 1.7 times as thick changed the energy by 1.3% on average (at most 6.5%), and the excess volume by 0.03 Å (10% of its mean). Relaxing 13 again, with no symmetry and the program's own tolerances and test for saddles, left 12 within 0.5%, while one grain of the other transformed. On six, VASP's r²SCAN was within 3% of our DFT code's in the work of separation, and in the energy within 4%, or 0.003 J/m² for a twin of 0.02.", "doubts": ["Its work of separation is an upper bound, as a larger repeat or a further search may find a weaker cut."], "geometry": {"relation": "The upper grain is the lower one turned by 180° about the boundary's normal.", "disorientation_deg": 50.5, "lower_grain's_directions": {"x": "[1-10]", "y": "[33-2]"}, "r²SCAN_lattice_constants_A": [3.56, 3.56, 3.56], "in_series": ["symmetric tilt about [1-10], at 50.5° (the tilt angle, which is 0° on (001))", "symmetric tilt about [11-2], at 63.0° (the tilt angle, which is 0° on (1-10))", "the misorientation of the (113) twin, on other planes through [1-10], at 0.0° (the plane's inclination to (113))"]}, "boundary_energy_J_m2": {"r²SCAN": 2.456, "HSE06": 2.454, "PBEsol": 2.318}, "work_of_separation_J_m2": {"r²SCAN": 8.05, "HSE06": 8.55, "PBEsol": 8.38}, "agreement": "The methods agree on the sign of the boundary's energy, and span 6% of r²SCAN's value. The methods agree on the sign of the work of separation, and span 6% of r²SCAN's value.", "in_the_RPA": {"method": "The RPA on r²SCAN's orbitals, structure and lattice, with a screening cutoff of 400 eV, beside r²SCAN on the same coarse mesh. Its convergence wasn't tested.", "mesh": [3, 3, 1], "boundary_energy_J_m2": {"RPA": 2.53, "r²SCAN": 2.454}}, "r²SCAN_form": {"about": "A bond joins atoms within 1.93 Å. An atom is disturbed if its nearest shells, of twelve or more atoms, lie, as a root mean square, over a tenth of the shortest bond from their places in either grain. A hole's radius is the distance from its middle to the nearest nucleus. Counts are for one boundary.", "excess_volume_A3_per_A2": 0.4, "repeat_in_coincidence_cells": 2, "repeat's_area_A2": 21.0, "the_boundary's_plane_is": "a mirror", "disturbed_atoms_per_nm2": 114.2, "net_bonds_missing_per_nm2": 0.0, "bonds_cut_in_separation_per_nm2": 19.0, "shortest_distances_A": {"bicrystal": {"C–C": 1.51}, "bulk": {"C–C": 1.54}}, "roomiest_hole's_radius_A": {"bicrystal": 2.03, "bulk": 1.54}}, "r²SCAN_sites": {"about": "The 12 most disturbed of the boundary's unlike sites, and then the bulk's.", "columns": ["element", "height_over_the_boundary_A", "in_each_repeat", "bonds", "shortest_bond_A", "mean_bond_A", "voronoi_volume_A3", "bader_charge_e"], "rows": [["C", 0.0, 1, 4, 1.52, 1.55, 6.0, 0.02], ["C", 0.0, 1, 4, 1.52, 1.55, 6.0, 0.02], ["C", 0.0, 1, 4, 1.58, 1.61, 6.6, 0.0], ["C", 0.0, 1, 4, 1.57, 1.57, 6.1, -0.01], ["C", 1.35, 2, 4, 1.55, 1.58, 6.4, -0.01], ["C", 1.35, 2, 4, 1.55, 1.56, 6.2, 0.0], ["C", 1.22, 2, 4, 1.52, 1.58, 6.2, -0.01], ["C", 1.21, 2, 4, 1.52, 1.59, 6.4, -0.02], ["C", 2.51, 2, 4, 1.52, 1.53, 5.7, 0.0], ["C", 2.49, 2, 4, 1.53, 1.55, 5.8, -0.01], ["C", 2.16, 2, 4, 1.54, 1.56, 5.8, 0.01], ["C", 2.21, 2, 4, 1.52, 1.55, 5.6, 0.01], ["C", "bulk", null, 4, 1.54, 1.54, 5.6, 0.0]]}, "band_edges_eV": {"about": "The bicrystal's levels are of its sampled k-points alone, which can miss their extremes by tenths of an eV, and a level within about 0.05 eV of an edge can't be told from it. The grains' edges are the perfect crystal's, aligned by the potentials at the atoms in their middles, and where the grains differ, the edge nearer to midgap is taken, and their offset alone narrows the cell's gap. A level beyond its edge, or a gap wider than the crystal's, comes from that sampling or the thin grains, and means only that no level was found in the gap there.", "r²SCAN": {"gap": 4.02, "the_perfect_crystal's_gap": 4.36, "highest_filled_level_over_the_valence_edge": -0.22, "lowest_empty_level_over_the_conduction_edge": -0.56}, "HSE06": {"gap": 5.19, "the_perfect_crystal's_gap": 5.36, "highest_filled_level_over_the_valence_edge": -0.22, "lowest_empty_level_over_the_conduction_edge": -0.39}, "PBEsol": {"gap": 3.73, "the_perfect_crystal's_gap": 4.04, "highest_filled_level_over_the_valence_edge": -0.2, "lowest_empty_level_over_the_conduction_edge": -0.51}}, "r²SCAN_other_forms": [{"repeat_in_coincidence_cells": 2, "boundary_energy_J_m2": 2.528, "excess_volume_A3_per_A2": 0.39}], "r²SCAN_structure": {"about": "The relaxed bicrystal, in Cartesian Å. One boundary lies at z = 11.13, and the other at about 0.", "cell": [[5.035, 0.0, 0.0], [-1.259, 4.175, 0.0], [0.0, 0.0, 22.266]], "atoms": ["C 2.53 1.70 0.00", "C -0.02 1.87 0.00", "C 1.18 0.86 0.00", "C 3.84 0.83 0.00", "C 2.92 4.15 1.21", "C 0.84 0.01 1.22", "C -0.04 2.68 1.35", "C 2.56 2.61 1.35", "C 1.25 2.31 2.16", "C 3.79 2.23 2.21", "C 1.21 0.78 2.49", "C 3.82 0.74 2.51", "C 2.51 0.37 3.25", "C 0.00 0.39 3.36", "C 1.25 3.04 3.52", "C 3.78 3.03 3.56", "C 2.51 2.65 4.34", "C 0.01 2.65 4.35", "C 2.51 1.14 4.61", "C 0.00 1.14 4.66", "C 3.77 0.76 5.44", "C 1.27 0.76 5.45", "C 2.51 3.41 5.69", "C 0.01 3.41 5.69", "C 3.77 3.03 6.47", "C 1.26 3.04 6.52", "C 3.77 1.52 6.78", "C 1.27 1.52 6.79", "C -0.01 1.15 7.58", "C 2.52 1.13 7.61", "C 3.77 3.78 7.78", "C 1.26 3.80 7.89", "C -0.05 3.44 8.63", "C 2.57 3.40 8.65", "C -0.01 1.95 8.93", "C 2.52 1.86 8.97", "C 3.81 1.50 9.79", "C 1.22 1.56 9.79", "C 2.93 4.17 9.92", "C 0.85 0.03 9.92", "C 1.25 2.47 11.13", "C 3.79 2.31 11.13", "C 2.59 3.32 11.13", "C -0.06 3.35 11.13", "C 0.85 0.03 12.34", "C 2.93 4.17 12.35", "C 3.81 1.50 12.48", "C 1.22 1.56 12.48", "C 2.52 1.86 13.29", "C -0.01 1.95 13.34", "C 2.57 3.40 13.62", "C -0.05 3.44 13.64", "C 1.26 3.80 14.38", "C 3.77 3.78 14.49", "C 2.52 1.13 14.65", "C -0.01 1.15 14.69", "C 1.27 1.52 15.47", "C 3.77 1.52 15.49", "C 1.26 3.04 15.75", "C 3.77 3.03 15.80", "C 0.01 3.41 16.57", "C 2.51 3.41 16.58", "C 1.27 0.76 16.82", "C 3.77 0.76 16.83", "C 0.00 1.14 17.60", "C 2.51 1.14 17.65", "C 0.01 2.65 17.91", "C 2.51 2.65 17.93", "C 3.78 3.03 18.71", "C 1.25 3.04 18.75", "C 0.00 0.39 18.91", "C 2.51 0.37 19.02", "C 3.82 0.74 19.76", "C 1.21 0.78 19.78", "C 3.79 2.23 20.06", "C 1.25 2.31 20.11", "C -0.04 2.68 20.92", "C 2.56 2.61 20.92", "C 0.84 0.01 21.05", "C 2.92 4.15 21.05"]}, "notes_on_the_results": {"doubts": ["In r²SCAN, HSE06 and PBEsol the cleaved cell is spin-polarised."]}, "run_times": ["search for the boundary's low forms, on Tersoff's potential for silicon (in LAMMPS) and the learned potential PET-MAD, 2 runs: 742 to 1,118 s each on 16 vCPUs (AMD EPYC, Intel Xeon).", "search for the boundary's low forms, on Kumagai's potential for silicon (in LAMMPS) and the learned potential PET-MAD, 2 runs: 772 to 1,112 s each on 16 vCPUs (AMD EPYC, Intel Xeon).", "r²SCAN relaxation of the bulk, in our DFT code (2 atoms): 4 s on 16 vCPUs (AMD EPYC).", "r²SCAN relaxation of one form of the boundary, with single points of it and of the perfect crystal, in our DFT code, 2 runs (80 atoms): 17 to 23 s each on 16 vCPUs (AMD EPYC).", "r²SCAN single points of the bicrystal and the perfect crystal, in our DFT code, 2 runs (80 atoms): 27 to 31 s each on 16 vCPUs (AMD EPYC).", "search for the weakest cut, on the learned potential PET-MAD (80 atoms): 58 s on 16 vCPUs (AMD EPYC).", "r²SCAN relaxation and single point of the cleaved cell, in our DFT code, 2 runs (80 atoms): 304 to 341 s each on 16 vCPUs (AMD EPYC).", "HSE06 relaxation of the bulk, in our DFT code (2 atoms): 16 s on 16 vCPUs (AMD EPYC).", "HSE06 single points of the bicrystal and the perfect crystal, in our DFT code (80 atoms): 29 s on one H200.", "HSE06 single point of the cleaved cell, in our DFT code (80 atoms): 24 s on one H200.", "PBEsol relaxation of the bulk, in our DFT code (2 atoms): 5 s on 16 vCPUs (AMD EPYC).", "PBEsol single points of the bicrystal and the perfect crystal, in our DFT code (80 atoms): 19 s on 16 vCPUs (AMD EPYC).", "PBEsol single point of the cleaved cell, in our DFT code (80 atoms): 85 s on 16 vCPUs (AMD EPYC).", "r²SCAN and RPA single points of the bicrystal and the perfect crystal, in our DFT code (80 atoms): 37 s on one H200."]}